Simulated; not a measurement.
{"reaction": "Rh(CH3)3F3 + Al(CH3)3 → Rh(CH3)4F2 + Al(CH3)2F", "what": "Exchange of ligands in the gas: F on Rh changes places with CH3 on the Al of Al(CH3)3.", "about": "One reaction of two uncharged molecules in the gas. The first is a precursor for atomic layer or chemical vapour deposition, a fragment of one or the product of its earlier exchanges, and the other a co-reactant, etchant, by-product or radical that it may meet. Such reactions run where doses overlap, and are only analogues of those on a surface. The reaction was listed by rule, so the same pair may react faster in another way, and its molecules may never have been made. Each is taken as a monomer, though some, such as BH3 and many of Al's, dimerise. Formulas show which atoms are joined, and no multiple bonds.", "method": {"program": "PySCF 2.15.1, in Gaussian basis sets with density fitting. Elements beyond Kr have scalar-relativistic core potentials, and lighter ones no relativity.", "search": "The learned potential OrbMol-v2 searched each molecule's shapes, conformers and spins. It sought the path from random guesses with the bonds half made, and by drawing the free molecules together, and followed each saddle down on both sides. Isomers of one complex are taken to interconvert freely.", "structures": "The lowest few forms of each molecule and the lowest path's saddles were relaxed in ωB97X-D3(BJ), in def2-TZVP with def2-SVP on C and H. So were that path's intermediates, and the reactants' complex and the deepest one where the potential binds them by over 34 kJ/mol, in one whole spin. That functional also gave the harmonic vibrations (by finite differences), the dipoles, the Mayer bond orders and the Hirshfeld charges, whose free atoms are spherical, spin-restricted Hartree–Fock ones.", "energies": "Single points on those structures in def2-TZVPD, with no counterpoise correction. ωB97M-V is the main method, and each molecule has the spin that is lowest in it. Open shells are unrestricted, and so is a singlet saddle, pair's complex or molecule with a partly filled d shell, where ωB97X-D3(BJ) finds that lower. Those states were tested for stability only in that functional, from which the others start. The d⁰ molecules of Cr, Ru and Os were tested too, unless a doubt says otherwise, but are taken as open shells only where all four functionals prefer that by 8 kJ/mol or more, since exact exchange favours it. Other singlet molecules are restricted and untested. r²SCAN has no exact exchange, and usually puts barriers too low. Spin–orbit coupling is left out, but for the levels of free O, OH and halogen atoms, which are from separate first-order PBE0 runs in our DFT code.", "thermal_terms": "Ideal gases at 1 bar, of rigid rotors with unscaled harmonic vibrations, each in one conformer. The entropy of modes under about 100 cm⁻¹ is damped by Grimme's formula. All the methods share these terms."}, "known_errors": ["Against measurements on small molecules, ωB97M-V missed three of our five marks. Its reaction enthalpies are off by 7 kJ/mol on average (8%) in 27 cases with no transition metal, which passed, and by 20 (24%) in 14 with one, which missed. Its 16 rates of abstraction are off threefold on average, which passed. Its 12 other rates are off twentyfold, and their changes between like cases by 106%, which missed. The worst are its only two of transition metals: Ti(NMe2)4 with NH3 is ten million times too slow, for no known reason, and Fe(CO)4 with H2, which changes spin, 20,000 times too fast. Its 20 activation energies are off by 7 kJ/mol (42%), which missed. In that order CCSD(T), which lacks that Ti case, is off by 6%, 16%, elevenfold, eightfold and 21%. Four more cases have no calculated rate. Nearly all the rates are of silanes and germanes, and none is of Mo, W, Ru, Rh or Ir, nor of an exchange between centres, a silylation, an addition to an oxo or a transfer of O.", "In 47 random cases with a rate, most of them small, a separate search from other random starts gave one over ten times higher in 1 (2%), by 300,000 times, and over ten times lower in 2.", "DFT refines only the potential's lowest saddle for a stage, unless that fails. "], "molecules": {"Rh(CH3)3F3": {"search": "This form is from a further search, which made its ligands change places. It's 43 kJ/mol under the first search's in ωB97M-V.", "spin": "doublet", "reacting_bonds": ["Rh–F 1.84 Å, order 0.77"], "charges_e": ["Rh +0.67"], "dipole_D": 3.37, "symmetry_number": 1}, "Al(CH3)3": {"spin": "singlet", "reacting_bonds": ["Al–C 1.96 Å, order 1.05"], "dipole_D": 0.01, "symmetry_number": 6}, "Rh(CH3)4F2": {"spin": "doublet", "reacting_bonds": ["Rh–C 2.10 Å, order 0.90"], "charges_e": ["Rh +0.62"], "dipole_D": 5.22, "symmetry_number": 2}, "Al(CH3)2F": {"spin": "singlet", "reacting_bonds": ["Al–F 1.67 Å, order 1.06"], "charges_e": ["Al +0.65"], "dipole_D": 1.97, "symmetry_number": 2}}, "reaction_enthalpy_at_298_K_kJ_mol": {"ωB97M-V": -188.9, "PW6B95-D3(BJ)": -180.6, "PBE0-D3(BJ)": -175.1, "r²SCAN-D4": -152.1, "range": "36.8 kJ/mol, 21% of their mean size", "signs": "agree"}, "of_which_zero_point_kJ_mol": 14.2, "reaction_entropy_at_298_K_J_mol_K": -16.6, "ωB97M-V_reaction_free_energy_at_1_bar_kJ_mol": {"100 °C": -183.1, "200 °C": -181.9, "300 °C": -180.6, "400 °C": -179.3}, "paths": [{"whole_spin": "doublet", "tries": 216, "path": "The lowest found, which DFT didn't confirm whole, so it has no rate. A lower one may exist.", "another_search": "Those tries were in two searches, of which the other found no path.", "stages": [{"no_saddle_in_DFT": "The potential has one between the reactants' complex and an intermediate that of the reacting bonds has only the old Rh–F and the new Al–F. DFT converged one from it, but its descents didn't reach those minima.", "electronic_energy_of_the_potentials_saddle_over_the_free_reactants_kJ_mol": {"ωB97M-V": -239.2, "PW6B95-D3(BJ)": -232.6, "PBE0-D3(BJ)": -214.9, "r²SCAN-D4": -191.6, "range": "47.6 kJ/mol, 22% of their mean size", "signs": "agree"}}, {"no_saddle_in_DFT": "The potential has one between an intermediate that of the reacting bonds has only the old Rh–F and the new Al–F and the products' complex. DFT converged one from it, but its descents didn't reach those minima.", "electronic_energy_of_the_potentials_saddle_over_the_free_reactants_kJ_mol": {"ωB97M-V": -337.0, "PW6B95-D3(BJ)": -330.8, "PBE0-D3(BJ)": -309.3, "r²SCAN-D4": -286.2, "range": "50.8 kJ/mol, 16% of their mean size", "signs": "agree"}}], "lowest_complexes_found": [{"what": "the products' complex", "enthalpy_over_the_free_reactants_at_298_K_kJ_mol": {"ωB97M-V": -353.3, "PW6B95-D3(BJ)": -339.8, "PBE0-D3(BJ)": -325.3, "r²SCAN-D4": -312.7, "range": "40.6 kJ/mol, 12% of their mean size", "signs": "agree"}, "entropy_at_298_K_J_mol_K": -203.8, "parting": ["Rh–F 2.17 Å, order 0.28", "Al–C 3.71 Å, order 0.00"], "forming": ["Rh–C 2.09 Å, order 0.95", "Al–F 1.80 Å, order 0.59"], "other_bonds_between_the_two": ["F–Al 1.78 Å, order 0.64"], "charge_on_the_first_reactants_atoms_e": -0.01, "spin_on_them": 0.96}, {"what": "an intermediate that of the reacting bonds has only the old Rh–F and the new Al–F", "enthalpy_over_the_free_reactants_at_298_K_kJ_mol": {"ωB97M-V": -338.5, "PW6B95-D3(BJ)": -324.7, "PBE0-D3(BJ)": -310.2, "r²SCAN-D4": -288.0, "range": "50.5 kJ/mol, 16% of their mean size", "signs": "agree"}, "entropy_at_298_K_J_mol_K": -147.3, "parting": ["Rh–F 2.22 Å, order 0.22", "Al–C 5.16 Å, order 0.00"], "forming": ["Rh–C 4.33 Å, order 0.02", "Al–F 1.77 Å, order 0.68"], "other_bonds_between_the_two": ["F–Al 1.82 Å, order 0.55"], "charge_on_the_first_reactants_atoms_e": -0.06, "spin_on_them": 0.04}, {"what": "an intermediate that of the reacting bonds has only the old Al–C and the new Al–F, off the path that was found", "enthalpy_over_the_free_reactants_at_298_K_kJ_mol": {"ωB97M-V": -266.7, "PW6B95-D3(BJ)": -263.8, "PBE0-D3(BJ)": -258.2, "r²SCAN-D4": -233.9, "range": "32.8 kJ/mol, 13% of their mean size", "signs": "agree"}, "entropy_at_298_K_J_mol_K": -143.3, "parting": ["Rh–F 3.48 Å, order 0.00", "Al–C 2.36 Å, order 0.45"], "forming": ["Rh–C 4.62 Å, order 0.00", "Al–F 1.69 Å, order 0.92"], "charge_on_the_first_reactants_atoms_e": -0.27, "spin_on_them": 0.01}]}], "doubts": ["Some of these results are doubtful; see the notes after them."], "notes_on_the_results": {"doubts": ["In ωB97X-D3(BJ) Rh(CH3)3F3 has a doublet form at least 238 kJ/mol lower, in which a new C–C bond has formed, so it may not last.", "In ωB97X-D3(BJ) Rh(CH3)4F2 has a doublet form at least 158 kJ/mol lower, in which a new C–C bond has formed, so it may not last.", "At 100 °C and 1 bar a complex's free energy in ωB97M-V is 99 kJ/mol under both the free reactants' and the products'. So once collisions have cooled it the pair can be held there."]}, "run_times": ["search over shapes, conformers and spins, with the learned potential OrbMol-v2, 4 runs (10 to 19 atoms): 19 to 113 s each on 4 vCPUs (AMD EPYC).", "ωB97X-D3(BJ) relaxations and vibrations, and single points in four functionals, in PySCF, 2 runs (16 to 19 atoms): 4,456 to 4,533 s each on 8 vCPUs (AMD EPYC, Intel Xeon).", "search for forms with the ligands in other places, with the learned potential OrbMol-v2 (16 atoms): 38 s on 4 vCPUs (AMD EPYC).", "ωB97X-D3(BJ) relaxations and vibrations, and single points in four functionals, in PySCF (16 atoms): 903 s on 16 vCPUs (AMD EPYC).", "ωB97X-D3(BJ) relaxations and vibrations, and single points in four functionals, in PySCF, 2 runs (10 to 13 atoms): 127 to 320 s each on 4 vCPUs (AMD EPYC).", "search for a reaction's path, with the learned potential OrbMol-v2, 2 runs (29 atoms): 1,372 to 1,894 s each on 16 vCPUs (AMD EPYC).", "ωB97X-D3(BJ) relaxation of a complex, its vibrations, and single points in four functionals, in PySCF, 5 runs (29 atoms): 5,446 to 11,430 s each on 16 vCPUs (AMD EPYC, Intel Xeon).", "ωB97X-D3(BJ) saddle search and vibrations, and single points in four functionals, in PySCF, 2 runs (29 atoms): 24,514 to 26,887 s each on 16 vCPUs (AMD EPYC, Intel Xeon)."]}